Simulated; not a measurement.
{"material": "Pm-3m ZrRu(100) on P2₁/m TiS₃(001)", "family": "metals on semiconductors and insulators", "design": {"substrate": "TiS3", "film": "ZrRu", "fit": 1}, "method": "One abrupt interface between two stoichiometric slabs in vacuum, at 0 K, with the film strained to the substrate. Indices are on the axes of each space group's standard setting. Each crystal was relaxed beforehand in r²SCAN+rVV10 in VASP. The learned potential PET-MAD ranked its faces and endings, and with D3 chose the arrangement, and but for magnetic metals and some other magnets set the film's thinning and inner displacements and each slab's far face, which DFT holds as they are. r²SCAN+rVV10 in our DFT code (PAW, 480 eV, dipole correction) relaxed up to 6 Å on each side of the interface, and the same atoms of each slab alone, for up to three pairs of endings. The values are those of the pair with the highest work of separation less the cost of its two cuts, which is the potential's less what the bare slabs gain in DFT. Band edges are those of the unstrained bulk crystals in HSE06, plus any spin–orbit shift from r²SCAN in VASP, lined up by the atoms' potentials in each slab's middle, and followed to the interface along any field there.", "check_against_measurements": {"summary": "The barriers were compared with published measurements on 249 pairs, whatever face was measured and with a pair's two barriers related by its measured gap, and were 0.45 eV off for electrons and 0.53 for holes (root mean square), with the largest misses on wide gaps. Their differences between two substrates under one metal beat predicting none, though for electrons only narrowly without the gaps of over 5 eV, but those between two metals on one substrate didn't: they were 0.44 eV off against 0.38, though 70% of those measured at 0.2 eV or more had the right sign. The works were compared with those of 62 pairs, mostly from liquid drops on ceramics or glass and then raised by 28% (the median by which the solid metals' calculated surface energies exceed their liquids' measured surface tensions), and were 0.76 J/m² too high on average, most of all on nitrides, SiC and diamond, and their differences were worse than predicting none (1.04 against 0.54 J/m²). The dipole is unchecked. Where two metals' barriers were calculated to differ by 0.65 eV or more, the measured difference was typically a third of that, so a ranking of metals is the calculation's, and may not hold in real contacts. The 25 electron barriers that were calculated at 0.6 eV or less, with 1.5 eV or more for holes, were 0.5 eV too low on average. About a fifth of the library was added after this comparison: most of its magnets, ordered alloys and semimetals, every crystal of over 24 atoms, and those with Pr, Nd or a noble gas. Eleven electron barriers with those metals, seven of them Cr's, were then 0.77 eV off, or 0.43 without Cr on BN, which was 2.2 eV too low. Three more were stopped unfinished.", "properties": {"electron barrier": {"bar": "missed, with an error in a change of substrate of 0.63 eV, against a bar of 0.40 and 1.31 for predicting no change", "least_change_taken_as_resolved": "0.65 eV"}, "hole barrier": {"bar": "missed, with an error in a change of substrate of 0.80 eV, against a bar of 0.40 and 1.71 for predicting no change", "least_change_taken_as_resolved": "0.8 eV"}}, "failed": {"a barrier's change between two metals on one substrate": "an error of 0.44 eV, against a bar of 0.40 and 0.38 for predicting no change", "work of separation": "an error in a change of 1.04 J/m², against a bar of 0.45 and 0.54 for predicting no change"}}, "warnings": ["Nothing tests whether the two crystals would react, or whether this interface could be grown. Other faces, endings or oxygen contents can give very different values."], "caution": "Some of these results are doubtful; see the notes after them.", "substrate": {"formula": "TiS3", "space_group": "P2_1/m", "lattice_lengths_A": [4.988, 3.403, 8.81], "face": "(001)", "cells_in_the_ending": 1, "outer_planes_before_relaxing": "S₂, Ti at 1.5 Å, S at 2.4 Å", "hse06_gap_eV": 1.09, "r2scan_rvv10_gap_without_spin_orbit_coupling_eV": 0.49, "spin_orbit_coupling_included": false, "bare_ionisation_energy_eV": 5.85, "bare_electron_affinity_eV": 4.76}, "film": {"formula": "ZrRu", "space_group": "Pm-3m", "lattice_lengths_A": [3.254, 3.254, 3.254], "face": "(100)", "cells_in_the_ending": 1, "outer_planes_before_relaxing": "Zr, Ru at 1.6 Å", "note": "The lattice lengths are the unstrained crystal's, and the bare levels the strained film's.", "bare_work_function_eV": 4.0}, "fit": "3 cells of ZrRu(100) on 2 of TiS₃(001), with [010] along [010], in 33.9 Å² and 72 atoms; the film is strained by +4.6% and +2.2% in the plane and −1.1% along its normal", "values": {"electron_barrier_eV": -0.02, "hole_barrier_eV": 1.11, "work_of_separation_J_per_m2": 4.77, "shortest_distance_across_A": 2.46, "interface_dipole_eV": -0.75}, "standard_errors": {"electron_barrier_eV": 0.2, "hole_barrier_eV": 0.2, "interface_dipole_eV": 0.2}, "definitions": {"electron_barrier_eV": "The substrate's conduction edge less the Fermi level.", "hole_barrier_eV": "The Fermi level less the substrate's valence edge.", "work_of_separation_J_per_m2": "The energy to part the interface into two relaxed slabs, with the film still strained.", "shortest_distance_across_A": "The shortest distance between an atom of the substrate and one of the film.", "interface_dipole_eV": "How far joining raises the film's levels against the substrate's, from where a common vacuum level puts them.", "standard_errors": "Rough allowances for tied endings, a field in a slab, charge in r²SCAN's bands or a semimetal's gap on the k-mesh. They aren't statistical, and leave out the method's own error."}, "search": ["the learned potential PET-MAD, with D3's dispersion, relaxed 32 placings of 2 pairs of endings, and has a work of separation of 4.92 J/m² for this one", "TiS₃ ends, before relaxing and in one cell of its face, in S₂, Ti at 1.5 Å, S at 2.4 Å", "ZrRu ends, before relaxing and in one cell of its face, in Zr, Ru at 1.6 Å"], "other_endings": [], "bonding": "shortest distance across 2.46 Å (Ru–S, the film's atom first); contacts within 1.17 times their covalent radii and 0.7 Å of both atoms' shortest: Ru–S 5.9 per nm² at 2.46 Å, Zr–S 32.4 per nm² at 2.52–2.71 Å", "structure": {"cell_A": [[3.403, 0.0, 0.0], [0.0, 9.976, 0.0], [0.0, 0.0, 50.4]], "symbols": "S S Ti S S Ti S S S S Ti S S Ti S S S S Ti S S Ti S S S S Ti S S Ti S S S S Ti S S Ti S S S S Ti S S Ti S S Ru Zr Ru Zr Ru Zr Ru Zr Ru Zr Ru Zr Ru Zr Ru Zr Ru Zr Ru Zr Ru Zr Ru Zr", "substrate_atoms": 48, "positions_from_the_learned_potential_A": [[0.86, 4.88, 6.95], [0.84, 1.92, 6.95], [2.55, 0.9, 8.45], [2.55, 3.4, 9.35], [0.85, 0.9, 10.21], [0.85, 3.39, 11.11], [2.55, 2.37, 12.6], [2.55, 4.4, 12.62], [0.85, 1.03, 15.66], [0.85, 3.06, 15.68], [2.55, 2.03, 17.17], [2.55, 4.53, 18.07], [0.85, 2.03, 18.95], [0.85, 4.53, 19.84], [2.55, 3.51, 21.33], [2.55, 0.55, 21.36], [0.85, 2.17, 24.39], [0.85, 4.2, 24.42], [2.55, 3.17, 25.91], [2.55, 0.69, 26.57], [0.85, 3.27, 27.8], [0.85, 0.94, 28.2], [2.55, 5.76, 30.32], [0.85, 2.56, 31.67], [0.86, 9.86, 6.95], [0.84, 6.91, 6.95], [2.55, 5.89, 8.45], [2.55, 8.39, 9.35], [0.85, 5.89, 10.21], [0.85, 8.38, 11.11], [2.55, 7.36, 12.6], [2.55, 9.39, 12.62], [0.85, 6.02, 15.66], [0.85, 8.05, 15.68], [2.55, 7.02, 17.17], [2.55, 9.52, 18.07], [0.85, 7.02, 18.95], [0.85, 9.52, 19.84], [2.55, 8.49, 21.33], [2.55, 5.53, 21.36], [0.85, 7.16, 24.39], [0.85, 9.18, 24.42], [2.55, 8.16, 25.91], [2.56, 5.69, 26.81], [0.85, 8.23, 27.81], [0.86, 5.93, 28.48], [2.55, 0.72, 29.77], [0.85, 8.94, 31.68], [0.84, 2.41, 43.45], [2.54, 4.08, 42.26], [0.84, 2.42, 40.54], [2.55, 4.08, 39.01], [0.84, 2.41, 37.32], [2.55, 4.07, 35.8], [0.85, 2.46, 34.14], [2.55, 4.21, 32.54], [0.84, 9.06, 43.45], [2.54, 0.75, 42.26], [0.84, 9.07, 40.54], [2.55, 0.76, 39.01], [0.84, 9.07, 37.32], [2.55, 0.76, 35.75], [0.85, 9.04, 34.15], [2.55, 0.76, 32.39], [0.84, 5.74, 43.45], [2.54, 7.4, 42.26], [0.84, 5.74, 40.54], [2.55, 7.41, 39.01], [0.84, 5.74, 37.34], [2.55, 7.42, 35.81], [0.85, 5.75, 34.13], [2.55, 7.28, 32.55]], "relaxed_positions_A": [[0.86, 4.88, 6.95], [0.84, 1.92, 6.95], [2.55, 0.9, 8.45], [2.55, 3.4, 9.35], [0.85, 0.9, 10.21], [0.85, 3.39, 11.11], [2.55, 2.37, 12.6], [2.55, 4.4, 12.62], [0.85, 1.03, 15.66], [0.85, 3.06, 15.68], [2.55, 2.03, 17.17], [2.55, 4.53, 18.07], [0.85, 2.03, 18.95], [0.85, 4.53, 19.84], [2.55, 3.51, 21.33], [2.55, 0.55, 21.36], [0.85, 2.17, 24.39], [0.85, 4.2, 24.42], [2.55, 3.17, 25.91], [2.55, 0.69, 26.58], [0.85, 3.29, 27.8], [0.85, 0.97, 28.21], [2.55, 5.72, 30.31], [0.85, 2.56, 31.74], [0.86, 9.86, 6.95], [0.84, 6.91, 6.95], [2.55, 5.89, 8.45], [2.55, 8.39, 9.35], [0.85, 5.89, 10.21], [0.85, 8.38, 11.11], [2.55, 7.36, 12.6], [2.55, 9.39, 12.62], [0.85, 6.02, 15.66], [0.85, 8.05, 15.68], [2.55, 7.02, 17.17], [2.55, 9.52, 18.07], [0.85, 7.02, 18.95], [0.85, 9.52, 19.84], [2.55, 8.49, 21.33], [2.55, 5.53, 21.36], [0.85, 7.16, 24.39], [0.85, 9.18, 24.42], [2.55, 8.16, 25.91], [2.55, 5.7, 26.81], [0.85, 8.26, 27.81], [0.85, 5.99, 28.5], [2.55, 0.74, 29.78], [0.85, 8.94, 31.75], [0.85, 2.42, 43.43], [2.55, 4.08, 42.24], [0.85, 2.42, 40.51], [2.55, 4.09, 38.98], [0.85, 2.42, 37.31], [2.55, 4.08, 35.8], [0.85, 2.45, 34.2], [2.55, 4.24, 32.55], [0.85, 9.07, 43.43], [2.55, 0.76, 42.24], [0.85, 9.07, 40.51], [2.55, 0.76, 38.98], [0.85, 9.08, 37.31], [2.55, 0.76, 35.74], [0.85, 9.05, 34.2], [2.55, 0.76, 32.4], [0.85, 5.74, 43.43], [2.55, 7.41, 42.24], [0.85, 5.75, 40.51], [2.55, 7.41, 38.98], [0.85, 5.75, 37.33], [2.55, 7.42, 35.8], [0.85, 5.75, 34.17], [2.55, 7.26, 32.54]], "largest_force_eV_per_A": 0.018}, "notes_on_the_results": {"known_limit": "The crystals have begun to react or mix, which the values include, where atoms have lost at least half of their shortest bonds to their own crystal and are bonded to the other: 2 S of TiS₃ (from S to Zr) and 2 S of TiS₃ (from S to Ru). Against measurements of liquid metals on crystals with a gap, this method's works of separation did worse than predicting no change. They are those of ideal, clean faces, and can be many times the measured ones, above all on diamond, SiC and nitrides.", "warnings": ["The Fermi level has reached r²SCAN's own conduction band, whose carriers hold it back, so the barriers are less sure. The edges are read just behind the relaxed atoms.", "A negative barrier's size isn't reliable, since the edges were corrected after the charge had settled, and the k-mesh misses the band's extremum. It means that there is little or no barrier, and that the other is about the gap.", "The joined cell has rearranged, moving an atom of S in TiS₃ by 3.3 Å, and another search could end elsewhere."]}, "run_times": ["structure search with the learned potential PET-MAD and D3 (72 atoms): 172 s on 16 vCPUs (AMD EPYC).", "r²SCAN+rVV10 potentials and edges of a bulk crystal in our DFT code (8 atoms): 4 s on 16 vCPUs (AMD EPYC).", "HSE06 band edges of a bulk crystal in our DFT code (8 atoms): 6 s on 16 vCPUs (AMD EPYC).", "r²SCAN+rVV10 relaxation of a slab in our DFT code, 3 runs (24 to 72 atoms): 94 to 383 s each on 16 vCPUs (AMD EPYC, Intel Xeon).", "r²SCAN+rVV10 single point of a slab in our DFT code, 3 runs (24 to 72 atoms): 25 to 179 s each on 16 vCPUs (AMD EPYC)."]}